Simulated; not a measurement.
{"material": "Pnma GdScO₃(110) on Pmc2₁ AlInN₂(010) [wurtzite (10-10)]", "family": "junctions of semiconductors and insulators", "design": {"substrate": "AlInN2", "film": "GdScO3", "fit": 1}, "method": "One abrupt interface between two stoichiometric slabs in vacuum, at 0 K, with the film strained to the substrate. Indices are on the axes of each space group's standard setting. Each crystal was relaxed beforehand in r²SCAN+rVV10 in VASP. The learned potential PET-MAD ranked its faces and endings, and with D3 chose the arrangement, and but for magnetic metals and some other magnets set the film's thinning and inner displacements and each slab's far face, which DFT holds as they are. r²SCAN+rVV10 in our DFT code (PAW, 480 eV, dipole correction) relaxed up to 6 Å on each side of the interface, and the same atoms of each slab alone, for up to three pairs of endings. The values are those of the pair with the highest work of separation less the cost of its two cuts, which is the potential's less what the bare slabs gain in DFT. Band edges are those of the unstrained bulk crystals in HSE06, plus any spin–orbit shift from r²SCAN in VASP, lined up by the atoms' potentials in each slab's middle, and followed to the interface along any field there.", "check_against_measurements": {"summary": "The valence offsets were compared with published measurements on 103 pairs, whatever face was measured, and the conduction offsets on 40, many of them derived from measured gaps. They were 0.91 and 0.93 eV off (root mean square). Half of the valence offsets were within 0.38 eV, but 19 missed by over 1 eV, and the worst by 3.9 eV. Sorted afterwards, those with a face that is said to be made neutral by a partly filled plane, or with a warning of a field, did no better than predicting no change, and those with a gap of over 6 eV were about 1.2 eV off. The work and the dipole are unchecked. About a fifth of the library was added after this comparison: most of its magnets, ordered alloys and semimetals, every crystal of over 24 atoms, and those with Pr, Nd or a noble gas.", "properties": {"valence offset": {"bar": "missed, with a mean error in a change of 0.92 eV, against a bar of 0.35 and 1.76 for predicting no change", "least_change_taken_as_resolved": "0.95 eV"}, "conduction offset": {"bar": "missed, with a mean error in a change of 0.70 eV, against a bar of 0.35 and 1.42 for predicting no change", "least_change_taken_as_resolved": "0.95 eV"}}}, "known_limit": "Where our DFT code holds a lanthanide's 4f shell in the core, it uses pslibrary's PAW files with an added f projector. That projector was set by agreement with VASP, so a repeat in VASP isn't wholly independent.", "warnings": ["Under this face, AlInN₂'s ordered cell has planes with unlike shares of In and Al, where a random alloy's are alike. So its bare levels and the values belong to this ordering and ending, and needn't be the alloy's.", "The 4f electrons of Gd are held in the core, as for a trivalent atom, by pslibrary's PAW files with an added f projector that was set by agreement with VASP.", "AlInN₂ is a small ordered cell, which stands for a crystal whose mixed atoms are usually disordered. Its gap and band edges may differ from a random one's by a few tenths of an eV.", "Nothing tests how far the two crystals would react in time, or whether this interface could be grown. Other faces, endings or oxygen contents can give very different values."], "caution": "Some of these results are doubtful; see the notes after them.", "substrate": {"formula": "AlInN2", "space_group": "Pmc2_1", "lattice_lengths_A": [3.288, 5.762, 5.368], "face": "(010)", "cells_in_the_ending": 1, "outer_planes_before_relaxing": "InN, AlN at 1.0 Å, AlN at 2.7 Å", "on_the_relaxed_bare_face": "each element's outermost atom lies at a depth of 0.0 Å for N, 0.1 Å for In and 0.8 Å for Al", "hse06_gap_eV": 2.51, "r2scan_rvv10_gap_without_spin_orbit_coupling_eV": 1.75, "spin_orbit_coupling_included": true, "bare_ionisation_energy_eV": 6.04, "bare_electron_affinity_eV": 3.53}, "film": {"formula": "GdScO3", "space_group": "Pnma", "lattice_lengths_A": [5.74, 7.91, 5.451], "face": "(110)", "cells_in_the_ending": 1, "outer_planes_before_relaxing": "Gd, O₂ at 0.4 Å, O at 0.9 Å, Sc₂ at 1.5 Å (the cut goes through a plane of GdO₄, and leaves it partly filled, with O₂)", "on_the_relaxed_bare_face": "each element's outermost atom lies at a depth of 0.0 Å for Gd, 0.1 Å for O and 1.2 Å for Sc", "note": "The lattice lengths are the unstrained crystal's, and the bare levels the strained film's.", "hse06_gap_eV": 6.28, "r2scan_rvv10_gap_without_spin_orbit_coupling_eV": 5.03, "spin_orbit_coupling_included": true, "bare_ionisation_energy_eV": 5.69, "bare_electron_affinity_eV": -0.6}, "fit": "1 cell of GdScO₃(110) on 3 of AlInN₂(010), with [001] along [001], in 53.0 Å² and 176 atoms; the film is strained by +0.9% and −1.5% in the plane and +0.5% along its normal", "values": {"valence_offset_eV": -1.72, "conduction_offset_eV": 2.05, "work_of_separation_J_per_m2": 1.62, "shortest_distance_across_A": 2.18, "interface_dipole_eV": -2.08, "alignment": "straddling (type I), with the lower conduction edge in AlInN₂ and the higher valence edge in AlInN₂"}, "standard_errors": {}, "definitions": {"valence_offset_eV": "The film's valence edge less the substrate's.", "conduction_offset_eV": "The film's conduction edge less the substrate's.", "work_of_separation_J_per_m2": "The energy to part the interface into two relaxed slabs, with the film still strained.", "shortest_distance_across_A": "The shortest distance between an atom of the substrate and one of the film.", "interface_dipole_eV": "How far joining raises the film's levels against the substrate's, from where a common vacuum level puts them."}, "search": ["the learned potential PET-MAD, with D3's dispersion, relaxed 32 placings of 2 pairs of endings, and has a work of separation of 1.62 J/m² for this one", "AlInN₂ ends, before relaxing and in one cell of its face, in InN, AlN at 1.0 Å, AlN at 2.7 Å", "GdScO₃ ends, before relaxing and in one cell of its face, in Gd, O₂ at 0.4 Å, O at 0.9 Å, Sc₂ at 1.5 Å (the cut goes through a plane of GdO₄, and leaves it partly filled, with O₂)", "AlInN₂'s indices are on its ordered cell's axes, and its (010) is the (10-10) face of its parent wurtzite", "the potential has no spin, and was given Y in place of Gd"], "other_endings": ["in the same DFT with GdScO₃ ending in O₂, GdO at 0.7 Å, Sc₂ at 1.4 Å, GdO at 2.1 Å (the cut goes through a plane of GdO₃, and leaves it partly filled, with O₂), which ranks 0.07 J/m² behind: valence offset −1.77 eV, conduction offset +2.00 eV, dipole −0.41 eV and work of separation 1.65 J/m², with a bare ionisation energy of 7.40 eV for GdScO₃ and O–In nearest across (its joined cell's furthest atom, of O, moved 0.58 Å)"], "bonding": "shortest distance across 2.18 Å (O–In, the film's atom first); contacts within 1.17 times their covalent radii and 0.7 Å of both atoms' shortest: O–In 7.6 per nm² at 2.18–2.36 Å, Sc–N 1.9 per nm² at 2.33 Å, Gd–N 3.8 per nm² at 2.35–2.54 Å, Gd–Al 1.9 per nm² at 2.76 Å", "structure": {"cell_A": [[0.0, 5.368, 0.0], [-9.864, 0.0, 0.0], [0.0, 0.0, 53.76]], "symbols": "In N Al N N Al N In In N Al N N Al N In In N Al N N Al N In In N Al N N Al N In In N Al N N Al N In In N Al N N Al N In In N Al N N Al N In In N Al N N Al N In In N Al N N Al N In In N Al N N Al N In In N Al N N Al N In In N Al N N Al N In Gd O O O Sc Sc O Gd O O O O Gd O Sc Sc O Gd O O O O Gd O Sc Sc O Gd O O O O Gd O Sc Sc O Gd O O O O Gd O Sc Sc O Gd O O O O Gd O Sc Sc O Gd O O O O Gd O Sc Sc O Gd O O O O Gd O Sc Sc O O O Gd", "substrate_atoms": 96, "positions_from_the_learned_potential_A": [[-6.58, 5.17, 6.69], [-6.58, 3.13, 6.53], [-4.93, 2.66, 7.31], [-4.93, 0.78, 7.55], [-4.93, 3.48, 9.08], [-4.93, 5.35, 9.29], [-6.58, 0.51, 10.11], [-6.58, 2.69, 10.17], [-6.58, 5.36, 12.2], [-6.58, 3.18, 12.28], [-4.93, 2.67, 13.14], [-4.93, 0.8, 13.3], [-4.93, 3.48, 14.84], [-4.93, 5.36, 14.99], [-6.58, 0.5, 15.86], [-6.58, 2.68, 15.94], [-6.58, 5.36, 17.96], [-6.58, 3.18, 18.04], [-4.93, 2.67, 18.91], [-4.93, 0.8, 19.06], [-4.93, 3.48, 20.6], [-4.93, 5.36, 20.76], [-6.58, 0.5, 21.62], [-6.58, 2.68, 21.7], [-6.55, 5.36, 23.74], [-6.57, 3.18, 23.79], [-4.96, 2.66, 24.7], [-4.95, 0.78, 24.92], [-5.0, 3.47, 26.43], [-4.91, 5.35, 26.7], [-6.6, 0.38, 27.6], [-6.65, 2.56, 27.45], [-3.29, 5.17, 6.69], [-3.29, 3.13, 6.53], [-1.64, 2.66, 7.31], [-1.65, 0.78, 7.55], [-1.65, 3.48, 9.08], [-1.64, 5.35, 9.29], [-3.29, 0.51, 10.11], [-3.29, 2.69, 10.17], [-3.29, 5.36, 12.2], [-3.29, 3.18, 12.28], [-1.64, 2.67, 13.14], [-1.64, 0.8, 13.3], [-1.64, 3.48, 14.84], [-1.64, 5.36, 14.99], [-3.29, 0.5, 15.86], [-3.29, 2.68, 15.94], [-3.29, 5.36, 17.96], [-3.29, 3.18, 18.04], [-1.64, 2.67, 18.91], [-1.64, 0.8, 19.06], [-1.64, 3.48, 20.6], [-1.64, 5.36, 20.76], [-3.29, 0.5, 21.62], [-3.29, 2.68, 21.7], [-3.35, 0.01, 23.71], [-3.32, 3.2, 23.82], [-1.64, 2.7, 24.63], [-1.63, 0.83, 24.65], [-1.61, 3.5, 26.35], [-1.62, 0.04, 26.29], [-3.14, 0.56, 27.36], [-3.29, 2.69, 27.35], [-0.0, 5.17, 6.69], [-0.0, 3.13, 6.53], [-8.22, 2.66, 7.31], [-8.22, 0.78, 7.55], [-8.22, 3.48, 9.08], [-8.22, 5.35, 9.29], [-0.0, 0.51, 10.11], [-0.0, 2.69, 10.17], [0.0, 5.36, 12.2], [0.0, 3.18, 12.28], [-8.22, 2.67, 13.14], [-8.22, 0.8, 13.3], [-8.22, 3.48, 14.84], [-8.22, 5.36, 14.99], [0.0, 0.5, 15.86], [0.0, 2.68, 15.94], [0.0, 5.36, 17.96], [0.0, 3.18, 18.04], [-8.22, 2.67, 18.91], [-8.22, 0.8, 19.06], [-8.22, 3.48, 20.6], [-8.22, 5.36, 20.76], [0.0, 0.5, 21.62], [0.0, 2.68, 21.7], [-9.81, 5.36, 23.69], [-9.85, 3.19, 23.78], [-8.21, 2.65, 24.64], [-8.19, 0.78, 24.83], [-8.22, 3.44, 26.32], [-8.22, 5.29, 26.54], [-0.04, 0.39, 27.32], [-9.78, 2.51, 27.43], [-2.29, 2.64, 47.23], [-4.27, 3.55, 47.12], [-2.51, 0.57, 47.04], [-0.17, 1.99, 46.71], [-0.7, 0.18, 46.03], [-5.69, 2.77, 46.01], [-1.88, 3.79, 45.46], [-3.77, 5.16, 45.34], [-8.88, 4.75, 45.25], [-7.19, 1.87, 44.95], [-5.85, 4.36, 44.89], [-4.28, 1.94, 44.8], [-9.26, 2.69, 44.74], [-1.41, 1.03, 44.38], [-2.48, 2.7, 43.74], [-7.41, 0.07, 43.97], [-3.6, 4.32, 43.24], [-5.64, 2.83, 42.95], [-0.67, 3.39, 42.93], [-8.87, 1.05, 42.74], [-7.64, 3.79, 42.62], [-5.96, 0.71, 42.44], [-1.01, 0.13, 42.35], [-3.03, 1.65, 42.09], [-4.15, 0.02, 41.55], [-9.09, 2.7, 41.55], [-5.26, 3.74, 40.94], [-7.25, 5.28, 40.68], [-2.33, 4.69, 40.63], [-0.7, 1.7, 40.43], [-9.31, 4.36, 40.32], [-7.64, 2.03, 40.14], [-2.76, 2.58, 40.07], [-4.74, 1.04, 39.82], [-5.86, 2.71, 39.22], [-0.92, 0.02, 39.21], [-6.97, 4.37, 38.61], [-8.95, 2.83, 38.36], [-4.07, 3.38, 38.29], [-2.41, 1.05, 38.1], [-1.14, 3.7, 38.0], [-9.38, 0.72, 37.8], [-4.46, 0.13, 37.74], [-6.45, 1.66, 37.49], [-7.56, 0.02, 36.88], [-2.62, 2.7, 36.88], [-8.66, 3.74, 36.27], [-0.79, 5.28, 36.02], [-5.74, 4.69, 35.97], [-4.11, 1.7, 35.76], [-2.85, 4.36, 35.66], [-1.18, 2.03, 35.47], [-6.16, 2.58, 35.41], [-8.15, 1.04, 35.15], [-9.26, 2.71, 34.55], [-4.33, 0.02, 34.55], [-0.46, 4.37, 33.96], [-2.54, 2.8, 33.81], [-7.5, 3.39, 33.58], [-5.8, 1.11, 33.56], [-4.54, 3.75, 33.29], [-2.89, 0.69, 33.2], [-7.77, 0.17, 33.1], [-9.83, 1.65, 32.83], [-1.1, 0.06, 32.33], [-5.99, 2.69, 32.14], [-2.09, 3.6, 31.81], [-4.17, 5.13, 31.33], [-9.31, 4.98, 30.79], [-7.46, 1.55, 31.39], [-6.34, 4.48, 31.05], [-4.63, 1.82, 30.9], [-9.25, 2.78, 30.9], [-2.14, 0.64, 30.68], [-2.8, 2.46, 30.36], [-7.44, 0.36, 29.76], [-3.49, 3.93, 29.26], [-0.96, 2.81, 29.31], [-8.11, 2.33, 29.05], [-1.45, 4.97, 28.99]], "relaxed_positions_A": [[-6.58, 5.17, 6.69], [-6.58, 3.13, 6.53], [-4.93, 2.66, 7.31], [-4.93, 0.78, 7.55], [-4.93, 3.48, 9.08], [-4.93, 5.35, 9.29], [-6.58, 0.51, 10.11], [-6.58, 2.69, 10.17], [-6.58, 5.36, 12.2], [-6.58, 3.18, 12.28], [-4.93, 2.67, 13.14], [-4.93, 0.8, 13.3], [-4.93, 3.48, 14.84], [-4.93, 5.36, 14.99], [-6.58, 0.5, 15.86], [-6.58, 2.68, 15.94], [-6.58, 5.36, 17.96], [-6.58, 3.18, 18.04], [-4.93, 2.67, 18.91], [-4.93, 0.8, 19.06], [-4.93, 3.48, 20.6], [-4.93, 5.36, 20.76], [-6.58, 0.5, 21.62], [-6.58, 2.68, 21.7], [-6.54, 5.36, 23.75], [-6.56, 3.18, 23.8], [-4.96, 2.67, 24.71], [-4.94, 0.79, 24.94], [-5.0, 3.48, 26.43], [-4.91, 5.36, 26.72], [-6.6, 0.38, 27.62], [-6.65, 2.57, 27.48], [-3.29, 5.17, 6.69], [-3.29, 3.13, 6.53], [-1.64, 2.66, 7.31], [-1.65, 0.78, 7.55], [-1.65, 3.48, 9.08], [-1.64, 5.35, 9.29], [-3.29, 0.51, 10.11], [-3.29, 2.69, 10.17], [-3.29, 5.36, 12.2], [-3.29, 3.18, 12.28], [-1.64, 2.67, 13.14], [-1.64, 0.8, 13.3], [-1.64, 3.48, 14.84], [-1.64, 5.36, 14.99], [-3.29, 0.5, 15.86], [-3.29, 2.68, 15.94], [-3.29, 5.36, 17.96], [-3.29, 3.18, 18.04], [-1.64, 2.67, 18.91], [-1.64, 0.8, 19.06], [-1.64, 3.48, 20.6], [-1.64, 5.36, 20.76], [-3.29, 0.5, 21.62], [-3.29, 2.68, 21.7], [-3.35, 0.01, 23.72], [-3.32, 3.2, 23.82], [-1.64, 2.71, 24.63], [-1.63, 0.83, 24.65], [-1.61, 3.51, 26.35], [-1.62, 0.04, 26.29], [-3.14, 0.57, 27.37], [-3.29, 2.7, 27.35], [-0.0, 5.17, 6.69], [-0.0, 3.13, 6.53], [-8.22, 2.66, 7.31], [-8.22, 0.78, 7.55], [-8.22, 3.48, 9.08], [-8.22, 5.35, 9.29], [-0.0, 0.51, 10.11], [-0.0, 2.69, 10.17], [0.0, 5.36, 12.2], [0.0, 3.18, 12.28], [-8.22, 2.67, 13.14], [-8.22, 0.8, 13.3], [-8.22, 3.48, 14.84], [-8.22, 5.36, 14.99], [0.0, 0.5, 15.86], [0.0, 2.68, 15.94], [0.0, 5.36, 17.96], [0.0, 3.18, 18.04], [-8.22, 2.67, 18.91], [-8.22, 0.8, 19.06], [-8.22, 3.48, 20.6], [-8.22, 5.36, 20.76], [0.0, 0.5, 21.62], [0.0, 2.68, 21.7], [-9.8, 5.36, 23.7], [-9.85, 3.19, 23.79], [-8.2, 2.66, 24.64], [-8.19, 0.78, 24.84], [-8.21, 3.44, 26.32], [-8.21, 5.3, 26.55], [-0.03, 0.4, 27.31], [-9.79, 2.51, 27.41], [-2.28, 2.61, 47.3], [-4.26, 3.51, 47.19], [-2.5, 0.53, 47.11], [-0.16, 1.95, 46.78], [-0.7, 0.14, 46.1], [-5.68, 2.73, 46.07], [-1.87, 3.75, 45.52], [-3.76, 5.13, 45.41], [-8.87, 4.71, 45.32], [-7.18, 1.83, 45.01], [-5.84, 4.32, 44.96], [-4.27, 1.9, 44.87], [-9.26, 2.65, 44.8], [-1.4, 0.99, 44.44], [-2.47, 2.66, 43.81], [-7.4, 0.04, 44.04], [-3.59, 4.28, 43.31], [-5.64, 2.79, 43.02], [-0.66, 3.35, 42.99], [-8.86, 1.01, 42.81], [-7.63, 3.75, 42.69], [-5.95, 0.68, 42.5], [-1.0, 0.09, 42.42], [-3.02, 1.62, 42.16], [-4.14, -0.02, 41.61], [-9.08, 2.67, 41.62], [-5.25, 3.7, 41.01], [-7.24, 5.24, 40.75], [-2.32, 4.65, 40.7], [-0.7, 1.67, 40.5], [-9.3, 4.32, 40.39], [-7.64, 1.99, 40.21], [-2.75, 2.54, 40.14], [-4.74, 1.0, 39.89], [-5.85, 2.67, 39.28], [-0.92, -0.02, 39.28], [-6.96, 4.33, 38.68], [-8.94, 2.79, 38.42], [-4.06, 3.34, 38.36], [-2.4, 1.01, 38.17], [-1.13, 3.67, 38.07], [-9.37, 0.68, 37.87], [-4.45, 0.09, 37.81], [-6.44, 1.62, 37.56], [-7.55, -0.02, 36.95], [-2.62, 2.67, 36.95], [-8.65, 3.7, 36.34], [-0.78, 5.24, 36.09], [-5.73, 4.65, 36.03], [-4.1, 1.67, 35.83], [-2.84, 4.32, 35.73], [-1.17, 1.99, 35.54], [-6.15, 2.54, 35.48], [-8.14, 1.0, 35.22], [-9.25, 2.67, 34.62], [-4.32, -0.02, 34.62], [-0.43, 4.32, 33.99], [-2.52, 2.77, 33.84], [-7.51, 3.32, 33.62], [-5.77, 1.06, 33.59], [-4.56, 3.72, 33.36], [-2.86, 0.62, 33.28], [-7.77, 0.13, 33.13], [-9.84, 1.61, 32.9], [-1.11, 0.03, 32.37], [-6.02, 2.68, 32.19], [-2.05, 3.57, 31.81], [-4.21, 5.11, 31.38], [-9.34, 5.01, 30.76], [-7.47, 1.54, 31.4], [-6.41, 4.47, 31.11], [-4.62, 1.84, 30.97], [-9.3, 2.77, 30.94], [-2.15, 0.65, 30.75], [-2.81, 2.46, 30.36], [-7.48, 0.36, 29.78], [-3.53, 3.93, 29.28], [-1.0, 2.78, 29.29], [-8.12, 2.34, 29.08], [-1.45, 4.99, 29.02]], "largest_force_eV_per_A": 0.039}, "notes_on_the_results": {"warnings": ["GdScO₃'s bare levels, and so the dipole, are those of its partly filled plane, and may be far from a real surface's. So may the line-up, where the crystals hardly bond.", "The joined cell has rearranged, moving an atom of O in GdScO₃ by 1.7 Å, and another search could end elsewhere."]}, "run_times": ["structure search with the learned potential PET-MAD and D3 (176 atoms): 392 s on 16 vCPUs (AMD EPYC).", "r²SCAN+rVV10 potentials and edges of a bulk crystal in our DFT code (8 atoms): 5 s on 16 vCPUs (AMD EPYC).", "HSE06 band edges of a bulk crystal in our DFT code (8 atoms): 9 s on 16 vCPUs (AMD EPYC).", "r²SCAN+rVV10 potentials and edges of a bulk crystal in our DFT code (20 atoms): 10 s on 16 vCPUs (AMD EPYC).", "HSE06 band edges of a bulk crystal in our DFT code (20 atoms): 62 s on 60 vCPUs (AMD EPYC).", "r²SCAN+rVV10 relaxation of a slab in our DFT code, 4 runs (80 to 176 atoms): 136 to 2,419 s each on 16 vCPUs (AMD EPYC, Intel Xeon).", "r²SCAN+rVV10 single point of a slab in our DFT code, 4 runs (80 to 176 atoms): 59 to 615 s each on 16 vCPUs (AMD EPYC, Intel Xeon).", "r²SCAN+rVV10 relaxation of a slab in our DFT code (96 atoms): 126 s on 16 vCPUs (Intel Xeon).", "r²SCAN+rVV10 single point of a slab in our DFT code (96 atoms): 74 s on 16 vCPUs (Intel Xeon)."]}